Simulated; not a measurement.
{"material": "amorphous Ga₉Si₆Te₅₇.₈Se₂₇.₂", "family": "chalcogenide glasses", "design": {"Ge": 0, "As": 0, "Sb": 0, "Si": 6, "Ga": 9, "chalcogens": {"Te": 68, "Se": 32}}, "nominal_atomic_percent": {"Ga": 9, "Si": 6, "Te": 57.8, "Se": 27.2}, "method": "One small cell of this glass, which a learned potential quenched from the melt. r²SCAN-D3 in the DFT code relaxed the atoms without spin, in a cell whose volume the potential had set, and HSE06 was run on the result. A gap lies between a cell's highest filled and lowest empty levels at Γ. The gap without tail states leaves about four orbitals per hundred atoms out of each band. The formation energy is from the elements' crystals, with no correction. The quench is many orders of magnitude faster than any real melt's, and the glass has no hydrogen or pores, so a deposited film may be denser or lighter. This composition may crystallise or unmix when it is really melted. In tests r²SCAN-D3 lowered the potential's resting cells by 20 to 75 meV/atom, so the potential's structures are approximate.", "check_against_measurements": "None of these values has been checked against measurements.", "atoms_in_the_cell": {"Ga": 6, "Se": 22, "Si": 5, "Te": 46}, "shows_crystalline_order": false, "formation_energy_ev_per_atom": -0.091, "r2scan_gap_ev": 0.365, "r2scan_gap_without_tail_states_ev": 1.032, "hse06_gap_ev": 0.544, "hse06_gap_without_tail_states_ev": 1.361, "relaxation": {"converged": true, "steps": 26, "energy_change_ev": -3.476, "largest_force_left_ev_per_angstrom": 0.063}, "structure_from_the_learned_potential": {"cubic_cell_side_angstrom": 13.889, "positions_angstrom": {"Ga": [[0.687, 7.753, 8.098], [7.76, 12.509, 5.369], [1.789, 4.381, 8.462], [0.589, 4.387, 11.64], [1.982, 13.106, 11.365], [6.135, 13.607, 2.211]], "Se": [[3.568, 4.744, 6.894], [11.96, 12.547, 1.447], [12.535, 8.853, 1.274], [7.399, 5.634, 13.809], [2.702, 4.574, 10.63], [1.94, 8.118, 6.073], [12.942, 0.848, 4.563], [9.979, 12.547, 4.517], [1.953, 8.303, 10.054], [8.28, 13.049, 1.337], [3.911, 0.194, 6.971], [0.934, 2.116, 7.928], [13.659, 5.575, 8.024], [10.394, 1.979, 2.773], [5.477, 7.269, 5.387], [0.126, 0.062, 12.652], [7.433, 2.288, 11.208], [1.326, 12.513, 9.12], [1.446, 13.114, 2.226], [3.382, 1.07, 10.673], [10.8, 3.618, 6.544], [7.055, 0.81, 4.302]], "Si": [[0.137, 12.469, 0.461], [9.033, 0.217, 3.194], [13.317, 12.868, 3.269], [2.412, 0.568, 8.679], [3.73, 6.988, 6.853]], "Te": [[10.641, 6.949, 9.243], [3.356, 11.269, 12.583], [5.029, 12.049, 8.122], [6.283, 10.481, 11.102], [7.347, 8.47, 7.534], [11.775, 5.477, 3.557], [13.35, 6.762, 11.918], [10.994, 3.059, 12.606], [3.389, 2.135, 2.778], [4.39, 8.48, 1.454], [11.288, 5.721, 13.431], [13.303, 10.911, 4.864], [5.982, 2.68, 9.158], [9.606, 9.081, 13.164], [8.384, 4.167, 5.852], [3.678, 7.138, 13.07], [6.625, 5.355, 8.929], [10.341, 1.374, 7.722], [0.48, 4.622, 3.986], [8.715, 8.958, 9.97], [12.394, 13.583, 6.819], [4.336, 8.155, 9.037], [7.006, 9.858, 13.683], [9.033, 4.914, 10.259], [0.985, 10.191, 13.567], [11.068, 12.593, 9.928], [12.48, 10.341, 10.746], [1.0, 3.248, 0.102], [7.668, 12.813, 7.928], [6.548, 10.458, 4.314], [12.502, 9.457, 8.108], [9.265, 8.685, 5.322], [10.084, 8.84, 2.081], [4.829, 1.262, 0.607], [4.184, 6.215, 3.356], [11.574, 7.196, 5.749], [12.69, 2.84, 10.455], [1.282, 5.583, 1.519], [8.639, 3.536, 1.482], [4.499, 11.815, 3.119], [9.747, 13.105, 12.294], [8.477, 5.543, 3.448], [5.134, 4.757, 13.343], [7.111, 13.603, 11.603], [5.351, 3.645, 3.935], [0.332, 8.849, 3.227]]}}, "structure_relaxed_by_dft": {"cubic_cell_side_angstrom": 13.889, "positions_angstrom": {"Ga": [[0.933, 7.468, 8.131], [7.703, 12.474, 5.106], [2.04, 4.007, 8.505], [0.768, 4.41, 11.754], [2.182, 12.805, 11.404], [5.908, 13.636, 1.964]], "Se": [[3.674, 4.392, 6.818], [12.061, 13.325, 1.451], [11.812, 9.608, 1.829], [7.814, 5.72, 12.571], [2.855, 4.24, 10.722], [2.347, 8.09, 6.284], [13.555, 1.637, 4.083], [9.963, 12.804, 4.273], [2.156, 8.252, 10.04], [8.145, 13.404, 1.058], [3.983, 13.608, 6.871], [1.324, 1.721, 8.233], [0.037, 5.261, 7.901], [10.142, 2.278, 2.862], [5.689, 6.994, 5.498], [0.42, 0.313, 12.413], [7.406, 2.077, 11.143], [1.485, 12.145, 9.184], [1.589, 13.116, 2.026], [3.938, 0.414, 10.723], [10.217, 3.829, 7.222], [6.793, 0.741, 4.12]], "Si": [[0.084, 12.897, 0.303], [8.823, 0.418, 3.007], [13.546, 13.405, 3.224], [2.787, 0.068, 8.778], [3.953, 6.638, 6.93]], "Te": [[10.62, 6.763, 9.865], [2.862, 10.751, 12.856], [5.172, 11.45, 7.639], [5.86, 10.485, 11.344], [7.222, 8.438, 7.909], [11.281, 5.957, 3.625], [0.052, 6.967, 12.127], [11.204, 3.565, 12.794], [3.278, 1.976, 2.887], [4.867, 7.972, 1.502], [11.678, 6.253, 13.642], [13.298, 11.756, 5.125], [6.6, 2.123, 8.739], [9.078, 8.788, 13.652], [8.084, 4.902, 6.232], [4.023, 6.684, 13.105], [6.747, 4.941, 8.714], [9.959, 1.354, 6.494], [0.069, 5.305, 4.183], [8.897, 8.905, 10.16], [12.691, 1.193, 6.461], [4.494, 7.321, 9.401], [6.604, 10.114, 0.133], [9.056, 4.39, 10.665], [0.171, 10.433, 13.544], [11.545, 12.538, 9.911], [12.568, 10.078, 10.598], [0.831, 3.246, 0.264], [7.676, 12.583, 7.704], [6.556, 10.349, 4.045], [12.791, 9.148, 7.901], [9.364, 9.112, 6.083], [9.441, 8.648, 2.592], [4.379, 1.239, 0.491], [3.588, 6.094, 3.47], [11.154, 7.034, 6.425], [12.535, 3.568, 10.4], [1.103, 5.675, 1.6], [8.765, 3.69, 1.244], [4.473, 11.637, 2.865], [9.823, 12.799, 12.014], [7.913, 5.674, 2.898], [5.64, 4.461, 13.067], [7.119, 13.047, 11.282], [5.235, 3.879, 3.466], [13.56, 9.421, 3.644]]}}, "run_times": ["a learned potential's quench at 0.5 K/ps in LAMMPS, 4 melts to a run, 4 runs (400 to 401 atoms): 4,727 to 5,988 s each on 4 vCPUs (AMD EPYC, Intel Xeon).", "a learned potential's quench of 6 small cells in LAMMPS (82 atoms): 277 s on 4 vCPUs (AMD EPYC).", "r²SCAN-D3 relaxation, 6 runs (79 to 82 atoms): 312 to 990 s each on 16 vCPUs (AMD EPYC, Intel Xeon).", "r²SCAN-D3 single point, 6 runs (79 to 82 atoms): 10 to 57 s each on 16 vCPUs (AMD EPYC, Intel Xeon).", "HSE06 single point, 6 runs (79 to 82 atoms): 27 to 80 s each on 16 vCPUs (AMD EPYC, Intel Xeon)."]}